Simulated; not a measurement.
{"property": "local vibrational modes of a defect", "host": "silicon", "formula": "Si", "defect": "B on a site of Si paired with Pt on a site of Si", "symbol": "B_Si–Pt_Si", "charge": "0", "space_group_of_the_host": "Fd-3m", "series": ["Local modes of B on a site of Si paired with another defect, in silicon", "Local modes of B_Si–Pt_Si in silicon, by charge", "Local modes of B_Si–Pt_Si(0) across hosts"], "method": "Every value is calculated by DFT, and not measured, in the plane-wave PAW program VASP 6.6.1, and is in the meta-GGA r²SCAN unless it's under another method's name. The cell has 216 sites, on the lattice of r²SCAN in our DFT code, with one mean-value k-point, a cutoff of 500 eV and the PAW files B_GW, Pt_sv_GW and Si. Each run began with a rough one in PBEsol. The form and spin that it starts from were the lowest at this charge in HSE06, in a search of many sites, shapes and spins in our DFT code, on an earlier build, in which this charge is stable for some Fermi levels. That leaves out states whose carrier spreads into the host's bands. Such a search misses a lower form in about 4% of cases. r²SCAN relaxed that start, and moved the light atom (B#1) by ±0.02 Å along three axes. The other force constants began as the perfect supercell's in r²SCAN, with guessed springs for new bonds. Those that a local mode needs were then calculated, by further moves along it, until at least 95% of it lay along calculated moves. That analysis is by our own code. To compare methods, r²SCAN, the screened hybrid HSE06 and the GGAs PBEsol and RPBE were each set to relax the defect in a cell of 64 sites with one k-point, and to move it there along the highest of those modes, up to three (only the highest of a degenerate set), allowing for a small change in their shape. All keep that one lattice. Each method's own would change its values. There is no dispersion term, spin–orbit coupling, temperature or zero-point expansion of the lattice.", "lab_check": "For modes of heavier atoms, r²SCAN passed a check against 45 measured lines in semiconductors, with none in an oxide. It found no mode for one. Its harmonic values of the rest were 2.0% off on average and 9% at worst, and its changes between defects in one host were 8% off, with the right sign in 269 of the 270 that were over 3%. HSE06 was about 2% off, and PBEsol and RPBE 3 to 4% too low. Over both H and heavier atoms, 45 isotope shifts were 4.6% off. Most of the measured lines were read in abstracts, reviews and tables, and no mode in a gap of the host's bands was among them.", "known_error": "In four defects in silicon, a 2×2×2 k-mesh changed the local modes in this cell by at most 1.3%. But it changed the two of H beside Pt by 6% and 25%, and H beside Ag didn't converge on it, so a defect with a deep level and a soft bond can be much further off. Harder PAW files at 950 eV changed 115 defects' modes by 0.5% on average and 7% at most. Moving every atom changed three defects' by at most 0.2%. A mode near a band's edge can count as local in one cell and not in another, and one can be missed if it's weakly localised, above all in a gap, or if it lies mostly on a displaced neighbour. Under 1,000 cm⁻¹ HSE06's values, which come from its forces, are now and then rough. ", "definitions": "A local mode here lies outside the perfect crystal's phonon bands (over 1% above their top, or in a gap and 2.5% clear of them), and has at least 30% of its kinetic energy on the light atoms and their neighbours. The defect's other atoms may have modes of their own, which are given apart, and only where they were calculated and lie over 2% above the bands. The point group is that of the atoms within about 3 Å of the defect, to 0.05 Å. Modes that it makes degenerate are given as one, at their mean, since the cell's shape and its k-points can split them, and can lower the point group too. Wavenumbers are harmonic unless they're called anharmonic, and are for each element's commonest isotope. Whether a mode shows in infrared absorption or Raman scattering isn't calculated. A light atom's force constants and own wavenumbers are with every other atom held, along its three principal axes, and aren't lines of a spectrum. Its quartiles are those of the wavenumbers among which its kinetic energy along that axis is shared once all atoms move. Inside the host's bands these are rough, since they rest mostly on the perfect crystal's force constants, and are no sharp lines. A small v is a vacancy.", "structure_in_r²SCAN": {"shape": "One Pt lies 0.40 Å from a 4-fold site of Si, with 1 B at 2.15 Å and 3 Si at 2.38 Å. One B lies on a 4-fold site of Si, with 3 Si at 2.05 to 2.09 Å and 1 Pt at 2.15 Å. Those two atoms are 2.15 Å apart.", "point_group": "Cs, but within 0.15 Å of C3v", "atoms_Å": {"B#1": "0.000 0.000 0.000", "Si#2": "-1.129 -1.281 1.126", "Si#3": "-1.097 1.147 -1.352", "Si#4": "1.351 1.150 1.097", "Pt#5": "1.277 -1.168 -1.278"}, "largest_force_left_eV/Å": 0.008}, "electrons_in_r²SCAN": {"net_spin_μB": 1, "moments_in_the_atoms'_spheres_μB": {"B#1": 0.12, "Pt#5": 0.11}, "least_gap_within_one_spin_at_the_k_point_eV": 0.47, "energies_of_other_net_spins_above_it_unrelaxed_with_64_sites_and_one_k_point_eV": {"3 μB": 1.03}}, "top_of_the_host's_phonon_bands_in_r²SCAN": "519 cm⁻¹, from the force constants of a perfect cell of 216 sites.", "local_modes": [{"r²SCAN_wavenumber_cm⁻¹": 613, "degeneracy": 1, "lies": "18% above the host's phonon bands", "motion": "It mainly stretches Si#2–B#1.", "shares_of_its_kinetic_energy": {"B#1": 0.77, "Si#2": 0.17, "Si#3": 0.02, "Si#4": 0.02}, "moves_for_a_longest_of_1": {"B#1": "0.53 0.65 -0.54", "Si#2": "-0.16 -0.18 0.17", "Si#3": "0.02 -0.09 0.06", "Si#4": "-0.06 -0.08 -0.02"}, "changes_of_bonds_with_those_moves": {"B#1–Si#2": 1.3, "B#1–Si#3": -0.53, "B#1–Si#4": -0.51, "B#1–Pt#5": -0.29}, "direction_of_B#1's_move": "5° from a ⟨111⟩ direction", "isotopes_in_r²SCAN": [{"change": "¹⁰B in place of ¹¹B at B#1", "wavenumber_cm⁻¹": 637, "shift_cm⁻¹": 23.2}, {"change": "³⁰Si in place of ²⁸Si at Si#2", "wavenumber_cm⁻¹": 610, "shift_cm⁻¹": -3.4}], "by_method_with_64_sites_and_one_k_point_cm⁻¹": {"r²SCAN": 636, "HSE06": 656, "PBEsol": 643, "RPBE": 644}, "methods'_range_as_%_of_their_mean": 3.1}, {"r²SCAN_wavenumber_cm⁻¹": 567, "degeneracy": 1, "lies": "9% above the host's phonon bands", "shares_of_its_kinetic_energy": {"B#1": 0.72, "Si#4": 0.11, "Si#3": 0.11}, "moves_for_a_longest_of_1": {"B#1": "-0.71 0.00 -0.70", "Si#2": "0.05 0.00 0.05", "Si#3": "0.16 -0.11 0.16", "Si#4": "0.17 0.10 0.16"}, "changes_of_bonds_with_those_moves": {"B#1–Si#3": -1.07, "B#1–Si#4": 1.08}, "direction_of_B#1's_move": "0° from a ⟨110⟩ direction", "isotopes_in_r²SCAN": [{"change": "¹⁰B in place of ¹¹B at B#1", "wavenumber_cm⁻¹": 587, "shift_cm⁻¹": 20.2}], "by_method_with_64_sites_and_one_k_point_cm⁻¹": {"r²SCAN": 562, "HSE06": 569, "PBEsol": 575, "RPBE": 580}, "methods'_range_as_%_of_their_mean": 3.2}], "light_atoms_in_r²SCAN": [{"atom": "B#1", "neighbours_Å": {"Si#2": 2.046, "Si#3": 2.085, "Si#4": 2.086, "Pt#5": 2.152}, "principal_axes": [{"axis": "-0.59 -0.54 0.60", "force_constant_eV/Å²": 12.5, "own_wavenumber_cm⁻¹": 555, "quartiles_cm⁻¹": [610, 610, 610]}, {"axis": "-0.71 -0.01 -0.71", "force_constant_eV/Å²": 10.4, "own_wavenumber_cm⁻¹": 506, "quartiles_cm⁻¹": [430, 570, 570]}, {"axis": "-0.39 0.84 0.38", "force_constant_eV/Å²": 9.26, "own_wavenumber_cm⁻¹": 478, "quartiles_cm⁻¹": [480, 500, 500]}]}], "bonds_by_method_with_64_sites_and_one_k_point_Å": {"mean from B#1 to Si#2, Si#3 and Si#4": {"r²SCAN": 2.089, "HSE06": 2.089, "PBEsol": 2.075, "RPBE": 2.079}}, "host_crystal": {"primitive_cell_Å": ["0.0000 2.7221 -2.7221", "-2.7221 -2.7221 0.0000", "0.0000 2.7221 2.7221"], "supercell_matrices": {"216 sites": [[-3, -6, -3], [-3, 0, 3], [-3, 0, -3]], "64 sites": [[-2, -4, -2], [-2, 0, 2], [-2, 0, -2]]}}, "run_times": ["r²SCAN relaxation, force constants and local modes, in VASP, in the main cell (216 atoms): 14,191 s on 32 vCPUs (AMD EPYC).", "r²SCAN relaxation and displacements, in VASP, in the small cell (64 atoms): 495 s on 16 vCPUs (AMD EPYC).", "HSE06 relaxation and displacements, in VASP, in the small cell (64 atoms): 917 s on 32 vCPUs (AMD EPYC).", "PBEsol relaxation and displacements, in VASP, in the small cell (64 atoms): 209 s on 16 vCPUs (Intel Xeon).", "RPBE relaxation and displacements, in VASP, in the small cell (64 atoms): 245 s on 16 vCPUs (AMD EPYC).", "r²SCAN single point at another spin, in VASP, in the small cell (64 atoms): 70 s on 16 vCPUs (Intel Xeon)."]}